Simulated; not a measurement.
{"formula": "Ni2HfGe", "space_group": "P6_3/mmc", "property": "plasma frequency and Fermi velocity", "method": {"name": "r²SCAN", "program": "The DFT code and BoltzTraP2 26.3.1", "known_error": "In our tests on 28 metals, its plasma frequencies missed the measured ones by 13% in the median and were mostly too high, most of all in the magnets Fe and FeSn, at 1.7 and 2.6 times the measured."}, "notes": ["BoltzTraP2 interpolated the bands from 150 irreducible k-points. The sums over the Fermi surface are at 300 K, without spin–orbit coupling. The plasma frequency is Drude's, unscreened. All electrons are taken to have one mean free path λ, which isn't calculated. Correlations that make electrons heavier are left out."], "values": {"plasma_frequency_eV": 3.87, "rms_fermi_velocity_1e5_m_per_s": 3.23, "resistivity_times_mean_free_path_1e-16_ohm_m2": 13.1, "lowest_plasma_frequency_eV": 2.4, "highest_plasma_frequency_eV": 4.42, "resistivity_times_mean_free_path_along_best_axis_1e-16_ohm_m2": 11.2, "resistivity_times_mean_free_path_along_worst_axis_1e-16_ohm_m2": 19.9}, "structure": {"cell": {"a": 4.013, "c": 8.029}, "sites": [["Ni", "4f", "1/3", "2/3", 0.5858], ["Hf", "2c", "1/3", "2/3", 0.25], ["Ge", "2a", 0, 0, 0]], "relaxed_in": "r²SCAN", "starting_structure": "a guess, made by putting other elements into a known structure and scaling its cell"}, "ground_state": {"method": "r²SCAN", "program": "dft", "energy_above_hull_meV_per_atom": 26, "magnetic_order": "none"}, "notes_on_the_results": {"notes": ["The plasma frequency is 4.42 eV in the ab plane and 2.40 along c, with a root mean square of 3.87. On their own k-mesh, these sums have 0.77 states per eV and atom at the Fermi level.", "The resistivity times λ is 11.2 × 10⁻¹⁶ Ω m² in the ab plane and 19.9 along c, with a harmonic mean of 13.1."]}, "run_times": {"this_property": ["r²SCAN single point with band energies, 2 runs (8 atoms, 500 k-points): 24 s (bands at 76 k-points) and 32 s (bands at 150 k-points) on 4 vCPUs (Intel Xeon).", "r²SCAN single point with band energies (8 atoms, 500 k-points, bands at 320 k-points): 16 s on 16 vCPUs (Intel Xeon).", "BoltzTraP2, band interpolation and Boltzmann transport, 2 runs (8 atoms, 6 bands): 4 s (76 irreducible k-points) and 4 s (150 irreducible k-points) on 4 vCPUs (Intel Xeon).", "Together these used 8.5 vCPU-minutes."]}}